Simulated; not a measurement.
{"material": "Pm-3m AuZn(100) on R-3m BaSiF₆(10-10)", "family": "metals on semiconductors and insulators", "design": {"substrate": "BaSiF6", "film": "AuZn", "fit": 1}, "method": "One abrupt interface between two stoichiometric slabs in vacuum, at 0 K, with the film strained to the substrate. Each crystal was relaxed beforehand in r²SCAN+rVV10 in VASP. The learned potential PET-MAD ranked its faces and endings, and with D3 chose the arrangement, and but for a ferromagnet set the film's thinning and inner displacements and each slab's far face, which DFT holds as they are. r²SCAN+rVV10 in our DFT code (PAW, 480 eV, dipole correction) relaxed up to 6 Å on each side of the interface, and the same atoms of each slab alone, for up to three pairs of endings. The values are those of the pair with the highest work of separation less what its two cuts cost in the potential. Band edges are those of the unstrained bulk crystals in HSE06, plus any spin–orbit shift from r²SCAN in VASP, lined up by the atoms' potentials in each slab's middle, and followed to the interface along any field there.", "check_against_measurements": {"summary": "The barriers were compared with published measurements on 249 pairs, whatever face was measured and with a pair's two barriers related by its measured gap, and were 0.45 eV off for electrons and 0.53 for holes (root mean square), with the largest misses on wide gaps. Their differences between two substrates under one metal beat predicting none, though for electrons only narrowly without the gaps of over 5 eV, but those between two metals on one substrate didn't: they were 0.44 eV off against 0.38, though 70% of those measured at 0.2 eV or more had the right sign. The works were compared with those of 62 pairs, mostly from liquid drops on ceramics or glass and then raised by 28% (the median by which the solid metals' calculated surface energies exceed their liquids' measured surface tensions), and were 0.76 J/m² too high on average, most of all on nitrides, SiC and diamond, and their differences were worse than predicting none (1.04 against 0.54 J/m²). The dipole is unchecked. Where two metals' barriers were calculated to differ by 0.65 eV or more, the measured difference was typically a third of that, so a ranking of metals is the calculation's, and may not hold in real contacts. The 25 electron barriers that were calculated at 0.6 eV or less, with 1.5 eV or more for holes, were 0.5 eV too low on average. About a fifth of the library was added after this comparison: most of its magnets, ordered alloys and semimetals, every crystal of over 24 atoms, and those with Pr, Nd or a noble gas. Eleven electron barriers with those metals, seven of them Cr's, were then 0.77 eV off, or 0.43 without Cr on BN, which was 2.2 eV too low. Three more were stopped unfinished.", "properties": {"electron barrier": {"bar": "missed, with an error in a change of substrate of 0.63 eV, against a bar of 0.40 and 1.31 for predicting no change", "least_change_taken_as_resolved": "0.65 eV"}, "hole barrier": {"bar": "missed, with an error in a change of substrate of 0.80 eV, against a bar of 0.40 and 1.71 for predicting no change", "least_change_taken_as_resolved": "0.8 eV"}}, "failed": {"a barrier's change between two metals on one substrate": "an error of 0.44 eV, against a bar of 0.40 and 0.38 for predicting no change", "work of separation": "an error in a change of 1.04 J/m², against a bar of 0.45 and 0.54 for predicting no change"}}, "known_limit": "Against measurements of liquid metals on crystals with a gap, this method's works of separation did worse than predicting no change. They are those of ideal, clean faces, and can be many times the measured ones, above all on diamond, SiC and nitrides. Where a line on other endings gives only their values, their warnings weren't printed. Such an ending may have a field, charge in its bands, next to no gap or rearranged atoms, as about half of those in a test of junctions did.", "warnings": ["Nothing tests whether the two crystals would react, or whether this interface could be grown. Other faces, endings or oxygen contents can give very different values."], "caution": "Some of these results are doubtful; see the notes after them.", "substrate": {"formula": "BaSiF6", "space_group": "R-3m", "lattice_lengths_A": [7.131, 7.131, 6.939], "face": "(10-10)", "cells_in_the_ending": 1, "outer_planes_before_relaxing": "F, F₂ at 0.7 Å, BaSi at 1.4 Å, F₃ at 2.1 Å", "hse06_gap_eV": 10.32, "spin_orbit_coupling_included": true, "bare_ionisation_energy_eV": 10.49, "bare_electron_affinity_eV": 0.18}, "film": {"formula": "AuZn", "space_group": "Pm-3m", "lattice_lengths_A": [3.14, 3.14, 3.14], "face": "(100)", "cells_in_the_ending": 1, "outer_planes_before_relaxing": "Zn, Au at 1.6 Å", "bare_work_function_eV": 4.4}, "fit": "5 cells of AuZn(100) on 1 of BaSiF₆(10-10), with [02-1] along [0001], in 49.5 Å² and 112 atoms; the film is strained by +1.6% and −1.2% in the plane and −0.1% along its normal", "values": {"electron_barrier_eV": 3.61, "hole_barrier_eV": 6.71, "work_of_separation_J_per_m2": 0.39, "shortest_distance_across_A": 2.33, "interface_dipole_eV": 0.61}, "standard_errors": {}, "definitions": {"electron_barrier_eV": "The substrate's conduction edge less the Fermi level.", "hole_barrier_eV": "The Fermi level less the substrate's valence edge.", "work_of_separation_J_per_m2": "The energy to part the interface into two relaxed slabs, with the film still strained.", "shortest_distance_across_A": "The shortest distance between an atom of the substrate and one of the film.", "interface_dipole_eV": "How far joining raises the film's levels against the substrate's, from where a common vacuum level puts them."}, "search": ["the learned potential PET-MAD, with D3's dispersion, relaxed 32 placings of 2 pairs of endings, and has a work of separation of 0.57 J/m² for this one", "BaSiF₆ ends, before relaxing and in one cell of its face, in F, F₂ at 0.7 Å, BaSi at 1.4 Å, F₃ at 2.1 Å", "AuZn ends, before relaxing and in one cell of its face, in Zn, Au at 1.6 Å"], "other_endings": ["in the same DFT with AuZn ending in Au, Zn at 1.6 Å, which ranks 0.16 J/m² behind: electron barrier 4.58 eV, hole barrier 5.73 eV, dipole +0.21 eV and work of separation 0.31 J/m²"], "bonding": "shortest distance across 2.33 Å (Zn–F, the film's atom first); contacts within 1.17 times their covalent radii and 0.7 Å of both atoms' shortest: Au–Ba 4.0 per nm² at 3.56–4.08 Å", "structure": {"cell_A": [[6.939, 0.0, 0.0], [0.0, 7.131, 0.0], [0.0, 0.0, 46.08]], "symbols": "F F F Ba Si F F F F F F Ba Si F F F F F F Ba Si F F F F F F Ba Si F F F F F F Ba Si F F F F F F Ba Si F F F F F F Ba Si F F F F F F Ba Si F F F F F F Ba Si F F F Au Zn Au Zn Au Zn Au Zn Au Zn Au Zn Au Zn Au Zn Au Zn Au Zn Au Zn Au Zn Au Zn Au Zn Au Zn Au Zn Au Zn Au Zn Au Zn Au Zn", "substrate_atoms": 72, "positions_from_the_learned_potential_A": [[4.62, 7.13, 7.14], [6.69, 1.18, 7.8], [6.7, 5.97, 7.8], [2.18, 0.0, 8.61], [5.69, 0.0, 8.43], [4.69, 5.93, 9.16], [4.68, 1.2, 9.16], [0.15, 3.57, 9.26], [6.65, 0.01, 9.88], [2.2, 4.74, 9.8], [2.19, 2.39, 9.8], [4.72, 3.57, 10.58], [1.2, 3.57, 10.54], [0.26, 2.37, 11.3], [0.26, 4.76, 11.3], [2.46, 7.13, 11.3], [2.27, 3.57, 11.86], [4.46, 1.18, 11.98], [4.46, 5.95, 11.98], [6.92, 0.0, 12.64], [3.47, 7.13, 12.67], [2.47, 5.94, 13.35], [2.47, 1.19, 13.35], [4.78, 3.57, 13.36], [4.47, 7.13, 14.04], [6.78, 4.75, 14.04], [6.78, 2.38, 14.04], [2.31, 3.57, 14.73], [5.78, 3.57, 14.73], [4.78, 2.38, 15.41], [4.78, 4.75, 15.41], [0.16, 7.13, 15.41], [6.78, 3.57, 16.1], [2.16, 1.19, 16.1], [2.16, 5.94, 16.1], [4.63, 7.13, 16.78], [1.16, 7.13, 16.78], [0.16, 5.94, 17.47], [0.16, 1.19, 17.47], [2.47, 3.57, 17.47], [2.16, 7.13, 18.16], [4.47, 4.75, 18.16], [4.47, 2.38, 18.16], [6.94, 3.57, 18.84], [3.47, 3.57, 18.84], [2.47, 2.38, 19.53], [2.47, 4.75, 19.53], [4.78, 7.13, 19.53], [4.47, 3.57, 20.21], [6.78, 1.19, 20.22], [6.78, 5.94, 20.22], [2.32, 7.13, 20.82], [5.79, 0.0, 20.89], [4.8, 5.95, 21.61], [4.79, 1.18, 21.6], [0.1, 3.55, 21.77], [6.8, 0.01, 22.27], [2.13, 4.73, 22.31], [2.09, 2.33, 22.36], [4.58, 3.56, 22.88], [1.18, 3.56, 23.08], [0.17, 2.42, 23.86], [0.21, 4.77, 23.82], [2.62, 7.07, 23.69], [2.24, 3.57, 24.37], [4.59, 1.16, 24.37], [4.6, 5.89, 24.43], [0.12, 0.02, 24.94], [3.6, 7.1, 25.05], [2.59, 5.95, 25.77], [2.57, 1.18, 25.7], [4.58, 0.02, 26.42], [2.88, 1.32, 38.94], [2.19, 6.32, 37.54], [2.89, 1.33, 35.88], [2.19, 6.32, 34.34], [2.83, 1.36, 32.78], [2.07, 6.44, 31.15], [3.1, 1.38, 29.72], [2.44, 5.01, 27.75], [4.27, 5.6, 38.94], [3.57, 3.46, 37.54], [4.28, 5.61, 35.88], [3.58, 3.47, 34.34], [4.21, 5.62, 32.8], [3.74, 3.43, 31.26], [4.17, 5.62, 29.73], [4.41, 3.35, 28.39], [0.1, 7.03, 38.94], [6.35, 4.89, 37.54], [0.11, 7.03, 35.88], [6.36, 4.89, 34.34], [0.13, 7.03, 32.78], [6.26, 4.9, 31.3], [0.97, 7.05, 28.54], [6.42, 5.01, 28.52], [1.49, 4.17, 38.94], [0.8, 2.04, 37.54], [1.5, 4.18, 35.88], [0.81, 2.04, 34.34], [1.51, 4.16, 32.88], [0.63, 1.78, 30.91], [1.48, 4.13, 30.07], [2.3, 2.41, 27.44], [5.65, 2.75, 38.94], [4.96, 0.61, 37.54], [5.66, 2.76, 35.88], [4.97, 0.61, 34.34], [5.75, 2.71, 32.75], [5.02, 0.61, 31.31], [6.81, 2.49, 28.28], [5.3, 0.49, 28.55]], "relaxed_positions_A": [[4.62, 7.13, 7.14], [6.69, 1.18, 7.8], [6.7, 5.97, 7.8], [2.18, 0.0, 8.61], [5.69, 0.0, 8.43], [4.69, 5.93, 9.16], [4.68, 1.2, 9.16], [0.15, 3.57, 9.26], [6.65, 0.01, 9.88], [2.2, 4.74, 9.8], [2.19, 2.39, 9.8], [4.72, 3.57, 10.58], [1.2, 3.57, 10.54], [0.26, 2.37, 11.3], [0.26, 4.76, 11.3], [2.46, 7.13, 11.3], [2.27, 3.57, 11.86], [4.46, 1.18, 11.98], [4.46, 5.95, 11.98], [6.92, 0.0, 12.64], [3.47, 7.13, 12.67], [2.47, 5.94, 13.35], [2.47, 1.19, 13.35], [4.78, 3.57, 13.36], [4.47, 7.13, 14.04], [6.78, 4.75, 14.04], [6.78, 2.38, 14.04], [2.31, 3.57, 14.73], [5.78, 3.57, 14.73], [4.78, 2.38, 15.41], [4.78, 4.75, 15.41], [0.16, 7.13, 15.41], [6.78, 3.57, 16.1], [2.16, 1.19, 16.1], [2.16, 5.94, 16.1], [4.63, 7.13, 16.78], [1.16, 7.13, 16.78], [0.16, 5.94, 17.47], [0.16, 1.19, 17.47], [2.47, 3.57, 17.47], [2.16, 7.13, 18.16], [4.47, 4.75, 18.16], [4.47, 2.38, 18.16], [6.94, 3.57, 18.84], [3.47, 3.57, 18.84], [2.47, 2.38, 19.53], [2.47, 4.75, 19.53], [4.78, 7.13, 19.53], [4.47, 3.57, 20.21], [6.78, 1.19, 20.22], [6.78, 5.94, 20.22], [2.31, 7.13, 20.9], [5.78, 0.0, 20.9], [4.79, 5.95, 21.58], [4.78, 1.19, 21.58], [0.08, 3.57, 21.69], [6.78, 0.0, 22.27], [2.1, 4.75, 22.24], [2.09, 2.36, 22.28], [4.59, 3.56, 22.96], [1.15, 3.57, 23.01], [0.17, 2.4, 23.77], [0.18, 4.76, 23.75], [2.6, 7.1, 23.6], [2.22, 3.56, 24.29], [4.57, 1.18, 24.3], [4.58, 5.92, 24.34], [0.11, 0.03, 25.04], [3.57, 7.12, 24.98], [2.57, 5.94, 25.66], [2.55, 1.2, 25.6], [4.57, 0.01, 26.34], [2.86, 1.29, 38.83], [2.17, 6.28, 37.43], [2.87, 1.29, 35.77], [2.17, 6.28, 34.23], [2.83, 1.33, 32.71], [2.04, 6.37, 31.06], [3.12, 1.26, 29.65], [2.28, 4.98, 27.8], [4.25, 5.56, 38.83], [3.55, 3.43, 37.43], [4.26, 5.57, 35.77], [3.56, 3.43, 34.23], [4.18, 5.58, 32.73], [3.7, 3.37, 31.14], [4.13, 5.56, 29.67], [4.32, 3.3, 28.4], [0.08, 6.99, 38.83], [6.33, 4.85, 37.43], [0.09, 7.0, 35.77], [6.34, 4.86, 34.23], [0.12, 7.01, 32.7], [6.21, 4.86, 31.23], [0.93, 7.09, 28.49], [6.38, 5.03, 28.43], [1.47, 4.14, 38.83], [0.78, 2.0, 37.43], [1.48, 4.15, 35.77], [0.79, 2.01, 34.23], [1.47, 4.14, 32.84], [0.62, 1.64, 30.75], [1.38, 4.04, 30.06], [2.15, 2.41, 27.55], [5.63, 2.71, 38.83], [4.94, 0.58, 37.43], [5.64, 2.72, 35.77], [4.95, 0.58, 34.23], [5.74, 2.67, 32.66], [5.03, 0.56, 31.2], [6.68, 2.51, 28.25], [5.3, 0.42, 28.52]], "largest_force_eV_per_A": 0.198}, "notes_on_the_results": {"warnings": ["The interface has rearranged, moving an atom of Au in AuZn by 1.7 Å. The work includes that, and another search could end elsewhere."]}, "run_times": ["structure search with the learned potential PET-MAD and D3 (112 atoms): 469 s on 16 vCPUs (Intel Xeon).", "r²SCAN+rVV10 potentials and edges of a bulk crystal in our DFT code (8 atoms): 7 s on 16 vCPUs (Intel Xeon).", "HSE06 band edges of a bulk crystal in our DFT code (8 atoms): 8 s on 16 vCPUs (AMD EPYC).", "r²SCAN+rVV10 relaxation of a slab in our DFT code, 5 runs (40 to 112 atoms): 30 to 348 s each on 16 vCPUs (AMD EPYC, Intel Xeon).", "r²SCAN+rVV10 single point of a slab in our DFT code, 5 runs (40 to 112 atoms): 52 to 356 s each on 16 vCPUs (AMD EPYC, Intel Xeon)."]}